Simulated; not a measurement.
{"property": "local vibrational modes of a defect", "host": "4H-SiC", "formula": "SiC", "defect": "S on a site of C paired with an interstitial F", "symbol": "S_C–F_i", "charge": "0", "space_group_of_the_host": "P6_3mc", "series": ["Local modes of an interstitial F paired with another defect, in 4H-SiC", "Local modes of S_C–F_i in 4H-SiC, by charge", "Local modes of S_C–F_i(0) across hosts"], "method": "Every value is calculated by DFT, and not measured, in the plane-wave PAW program VASP 6.6.1, and is in the meta-GGA r²SCAN unless it's under another method's name. The cell has 96 sites, on the lattice of r²SCAN in our DFT code, with one mean-value k-point, a cutoff of 500 eV and the PAW files C_GW_new, F_GW_new, S_GW and Si. Each run began with a rough one in PBEsol. The form and spin that it starts from were the lowest at this charge in HSE06, in a search of many sites, shapes and spins in our DFT code, on an earlier build, in which this charge is stable for some Fermi levels. That leaves out states whose carrier spreads into the host's bands. Such a search misses a lower form in about 4% of cases. r²SCAN relaxed that start, and moved the light atom (F#1) by ±0.02 Å along three axes. The other force constants began as the perfect supercell's in r²SCAN, with guessed springs for new bonds. Those that a local mode needs were then calculated, by further moves along it, until at least 95% of it lay along calculated moves. That analysis is by our own code. To compare methods, the screened hybrid HSE06 and the GGAs PBEsol and RPBE were each set to relax the defect in that cell, and to move one light atom there along its stiffest axis. All keep that one lattice. Each method's own would change its values. There is no dispersion term, spin–orbit coupling, temperature or zero-point expansion of the lattice.", "lab_check": "For modes of heavier atoms, r²SCAN passed a check against 45 measured lines in semiconductors, with none in an oxide. It found no mode for one. Its harmonic values of the rest were 2.0% off on average and 9% at worst, and its changes between defects in one host were 8% off, with the right sign in 269 of the 270 that were over 3%. HSE06 was about 2% off, and PBEsol and RPBE 3 to 4% too low. Over both H and heavier atoms, 45 isotope shifts were 4.6% off. Most of the measured lines were read in abstracts, reviews and tables, and no mode in a gap of the host's bands was among them.", "known_error": "In 95 defects in oxides, nitrides and other crystals with wide gaps, a cell of about twice this size changed local modes by 0.5% on average and 2.6% at most, but for one that relaxed otherwise. A 2×2×2 k-mesh changed those of about 120 defects by 0.2% on average and 3% at most. Harder PAW files at 950 eV changed 115 defects' modes by 0.5% on average and 7% at most. Moving every atom changed three defects' by at most 0.2%. A mode near a band's edge can count as local in one cell and not in another, and one can be missed if it's weakly localised, above all in a gap, or if it lies mostly on a displaced neighbour. Under 1,000 cm⁻¹ HSE06's values, which come from its forces, are now and then rough. ", "definitions": "A local mode here lies outside the perfect crystal's phonon bands (over 1% above their top, or in a gap and 2.5% clear of them), and has at least 30% of its kinetic energy on the light atoms and their neighbours. The defect's other atoms may have modes of their own, which are given apart, and only where they were calculated and lie over 2% above the bands. The point group is that of the atoms within about 3 Å of the defect, to 0.05 Å. Modes that it makes degenerate are given as one, at their mean, since the cell's shape and its k-points can split them, and can lower the point group too. Wavenumbers are harmonic unless they're called anharmonic, and are for each element's commonest isotope. Whether a mode shows in infrared absorption or Raman scattering isn't calculated. A light atom's force constants and own wavenumbers are with every other atom held, along its three principal axes, and aren't lines of a spectrum. Its quartiles are those of the wavenumbers among which its kinetic energy along that axis is shared once all atoms move. Inside the host's bands these are rough, since they rest mostly on the perfect crystal's force constants, and are no sharp lines. A small v is a vacancy.", "notes": ["Its unpaired electrons lie otherwise than in the search."], "structure_in_r²SCAN": {"shape": "One S lies on a 4-fold site of C, with 4 Si at 2.16 to 2.25 Å and 1 F at 2.27 Å. One F lies between the sites, with 3 Si at 1.88 to 1.94 Å, 1 S at 2.27 Å and 5 C at 2.29 to 2.36 Å. Those two atoms are 2.27 Å apart.", "point_group": "Cs", "atoms_Å": {"F#1": "0.000 0.000 0.000", "Si#2": "-0.001 1.642 -0.923", "Si#3": "1.527 -0.970 -0.692", "Si#4": "-1.530 -0.971 -0.693", "S#5": "-0.007 1.850 1.313", "C#6": "1.612 -1.042 1.249", "C#7": "-1.615 -1.046 1.248", "C#8": "1.628 0.826 -1.410", "C#9": "-1.629 0.825 -1.410"}, "largest_force_left_eV/Å": 0.006}, "electrons_in_r²SCAN": {"net_spin_μB": 1, "least_gap_within_one_spin_at_the_k_point_eV": 0.84, "energies_of_other_net_spins_above_it_unrelaxed_eV": {"3 μB": 3.11}}, "top_of_the_host's_phonon_bands_in_r²SCAN": "956 cm⁻¹, from the force constants of a perfect cell of 160 sites. Those lack the long-range field of the longest longitudinal optical waves, which may lie higher, or in a gap. Without that field a gap among the optical bands can also close, and a mode in it then isn't listed.", "local_modes": "In r²SCAN none was found about F#1, whose motion is shared among the host's own modes, or only weakly localised.", "light_atoms_in_r²SCAN": [{"atom": "F#1", "neighbours_Å": {"Si#2": 1.884, "Si#3": 1.937, "Si#4": 1.94, "S#5": 2.269, "C#6": 2.29, "C#7": 2.293, "C#8": 2.306, "C#9": 2.307}, "principal_axes": [{"axis": "-0.02 -0.70 0.71", "force_constant_eV/Å²": 15.1, "own_wavenumber_cm⁻¹": 465, "quartiles_cm⁻¹": [350, 400, 490]}, {"axis": "1.00 -0.05 -0.03", "force_constant_eV/Å²": 13.9, "own_wavenumber_cm⁻¹": 445, "quartiles_cm⁻¹": [280, 390, 450]}, {"axis": "0.06 0.71 0.70", "force_constant_eV/Å²": 13.0, "own_wavenumber_cm⁻¹": 432, "quartiles_cm⁻¹": [310, 380, 520]}]}], "own_wavenumber_of_F#1_along_its_stiffest_axis": {"by_method_cm⁻¹": {"r²SCAN": 465, "HSE06": 460, "PBEsol": 450, "RPBE": 456}, "methods'_range_as_%_of_their_mean": 3.3}, "bonds_by_method_Å": {"mean from F#1 to Si#2, Si#3 and Si#4": {"r²SCAN": 1.92, "HSE06": 1.921, "PBEsol": 1.933, "RPBE": 1.936}}, "host_crystal": {"primitive_cell_Å": ["3.0779 0.0000 0.0000", "-1.5390 2.6655 0.0000", "0.0000 0.0000 10.0772"], "supercell_matrices": {"96 sites": [[4, 2, 0], [-2, 2, 0], [1, 2, 1]]}}, "run_times": ["r²SCAN relaxation, force constants and local modes, in VASP, in the small cell (97 atoms): 2,395 s on 16 vCPUs (AMD EPYC).", "HSE06 relaxation and displacements, in VASP, in the small cell (97 atoms): 1,682 s on 32 vCPUs (AMD EPYC).", "PBEsol relaxation and displacements, in VASP, in the small cell (97 atoms): 659 s on 16 vCPUs (AMD EPYC).", "RPBE relaxation and displacements, in VASP, in the small cell (97 atoms): 825 s on 16 vCPUs (Intel Xeon).", "r²SCAN single point at another spin, in VASP, in the small cell (97 atoms): 139 s on 16 vCPUs (AMD EPYC)."]}